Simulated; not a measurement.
{"reaction": "InCl3 + SiH2Cl2 → In(SiHCl2)Cl2 + HCl", "what": "Silylation in the gas: the SiHCl2 of SiH2Cl2 takes the place of Cl on In, and that leaves with its H.", "about": "One reaction of two uncharged molecules in the gas. The first is a precursor for atomic layer or chemical vapour deposition, a fragment of one or the product of its earlier exchanges, and the other a co-reactant, etchant, by-product or radical that it may meet. Such reactions run where doses overlap, and are only analogues of those on a surface. The reaction was listed by rule, so the same pair may react faster in another way, and its molecules may never have been made. Each is taken as a monomer, though some, such as BH3 and many of Al's, dimerise. Formulas show which atoms are joined, and no multiple bonds.", "method": {"program": "PySCF 2.15.1, in Gaussian basis sets with density fitting. Elements beyond Kr have scalar-relativistic core potentials, and lighter ones no relativity.", "search": "The learned potential OrbMol-v2 searched each molecule's shapes, conformers and spins. It sought the path from random guesses with the bonds half made, and by drawing the free molecules together, and followed each saddle down on both sides. Isomers of one complex are taken to interconvert freely.", "structures": "The lowest few forms of each molecule and the lowest path's saddles were relaxed in ωB97X-D3(BJ), in def2-TZVP with def2-SVP on C and H. So were that path's intermediates, and the reactants' complex and the deepest one where the potential binds them by over 34 kJ/mol, in one whole spin. That functional also gave the harmonic vibrations (by finite differences), the dipoles, the Mayer bond orders and the Hirshfeld charges, whose free atoms are spherical, spin-restricted Hartree–Fock ones.", "energies": "Single points on those structures in def2-TZVPD, with no counterpoise correction. ωB97M-V is the main method, and each molecule has the spin that is lowest in it. Open shells are unrestricted, and so is a singlet saddle, pair's complex or molecule with a partly filled d shell, where ωB97X-D3(BJ) finds that lower. Those states were tested for stability only in that functional, from which the others start. The d⁰ molecules of Cr, Ru and Os were tested too, unless a doubt says otherwise, but are taken as open shells only where all four functionals prefer that by 8 kJ/mol or more, since exact exchange favours it. Other singlet molecules are restricted and untested. r²SCAN has no exact exchange, and usually puts barriers too low. Spin–orbit coupling is left out, but for the levels of free O, OH and halogen atoms, which are from separate first-order PBE0 runs in our DFT code.", "CCSD(T)": "On restricted Hartree–Fock orbitals with a frozen core, in def2-TZVPP, plus MP2's change on going to def2-QZVPP. It isn't extrapolated to a complete basis. Transition metals' outer s and p shells, and the d shells of Ga to Br and In to I, are correlated in these valence bases with no counterpoise correction, which overbinds their saddles and complexes (by up to 26 kJ/mol, or 39%, in a few tests in MP2).", "thermal_terms": "Ideal gases at 1 bar, of rigid rotors with unscaled harmonic vibrations, each in one conformer. The entropy of modes under about 100 cm⁻¹ is damped by Grimme's formula. All the methods share these terms.", "rates": "Transition-state theory from the free reactants over each saddle, with Eckart's tunnelling. That is in series with their meeting, as hard spheres 5 Å across, and with the products' parting, by detailed balance with such a meeting (or for a single product, with its falling apart at kT/h). They're forward rates, in the limit of high pressure, with any complex in a steady state. An error of 10 kJ/mol changes one eightfold at 300 °C. The shared entropies' error can be tenfold too, and isn't in the spread."}, "known_errors": ["Against measurements on small molecules, ωB97M-V missed three of our five marks. Its reaction enthalpies are off by 7 kJ/mol on average (8%) in 27 cases with no transition metal, which passed, and by 20 (24%) in 14 with one, which missed. Its 16 rates of abstraction are off threefold on average, which passed. Its 12 other rates are off twentyfold, and their changes between like cases by 106%, which missed. The worst are its only two of transition metals: Ti(NMe2)4 with NH3 is ten million times too slow, for no known reason, and Fe(CO)4 with H2, which changes spin, 20,000 times too fast. Its 20 activation energies are off by 7 kJ/mol (42%), which missed. In that order CCSD(T), which lacks that Ti case, is off by 6%, 16%, elevenfold, eightfold and 21%. Four more cases have no calculated rate. Nearly all the rates are of silanes and germanes, and none is of Mo, W, Ru, Rh or Ir, nor of an exchange between centres, a silylation, an addition to an oxo or a transfer of O.", "In 47 random cases with a rate, most of them small, a separate search from other random starts gave one over ten times higher in 1 (2%), by 300,000 times, and over ten times lower in 2.", "DFT refines only the potential's lowest saddle for a stage, unless that fails. "], "molecules": {"InCl3": {"spin": "singlet", "reacting_bonds": ["In–Cl 2.28 Å, order 1.06"], "charges_e": ["In +0.67"], "dipole_D": 0.01, "symmetry_number": 6}, "SiH2Cl2": {"spin": "singlet", "reacting_bonds": ["H–Si 1.47 Å, order 0.94"], "dipole_D": 1.23, "symmetry_number": 2}, "In(SiHCl2)Cl2": {"spin": "singlet", "reacting_bonds": ["In–Si 2.52 Å, order 0.88"], "charges_e": ["In +0.51"], "dipole_D": 2.81, "symmetry_number": 1}, "HCl": {"spin": "singlet", "reacting_bonds": ["H–Cl 1.28 Å, order 0.99"], "dipole_D": 1.26, "symmetry_number": 1}}, "reaction_enthalpy_at_298_K_kJ_mol": {"ωB97M-V": 68.6, "PW6B95-D3(BJ)": 64.2, "PBE0-D3(BJ)": 58.5, "r²SCAN-D4": 65.9, "CCSD(T)": 69.8, "range": "11.3 kJ/mol, 17% of their mean size", "signs": "agree"}, "of_which_zero_point_kJ_mol": -5.4, "reaction_entropy_at_298_K_J_mol_K": -2.5, "ωB97M-V_reaction_free_energy_at_1_bar_kJ_mol": {"100 °C": 70.2, "200 °C": 71.4, "300 °C": 72.5, "400 °C": 73.7}, "paths": [{"whole_spin": "singlet", "tries": 192, "path": "The lowest found. A lower one may exist.", "stages": [{"saddle_between": "the reactants' complex and the products' complex, by descents in DFT", "imaginary_mode_cm-1": "1214i", "enthalpy_over_the_free_reactants_at_298_K_kJ_mol": {"ωB97M-V": 159.5, "PW6B95-D3(BJ)": 146.7, "PBE0-D3(BJ)": 130.0, "r²SCAN-D4": 127.7, "CCSD(T)": 154.6, "range": "31.8 kJ/mol, 22% of their mean size", "signs": "agree"}, "of_which_zero_point_kJ_mol": -7.7, "entropy_at_298_K_J_mol_K": -150.5, "parting": ["In–Cl 2.53 Å, order 0.56", "H–Si 1.89 Å, order 0.32"], "forming": ["In–Si 2.75 Å, order 0.51", "H–Cl 1.59 Å, order 0.45"], "other_bonds_between_the_two": ["In–H 1.99 Å, order 0.14"], "charge_on_the_first_reactants_atoms_e": -0.05, "structure_Å": "In 0.00 0.00 0.00; Cl -2.38 -0.10 -0.85; Cl 0.79 2.15 -0.03; Cl 0.33 -1.49 1.71; Cl -0.15 -3.12 -2.65; Si 0.52 -1.22 -2.41; H 1.98 -1.27 -2.13; H -1.06 -0.61 -1.57; Cl 0.23 -0.12 -4.09"}], "lowest_complexes_found": [{"what": "the reactants' complex", "enthalpy_over_the_free_reactants_at_298_K_kJ_mol": {"ωB97M-V": -37.1, "PW6B95-D3(BJ)": -34.4, "PBE0-D3(BJ)": -35.5, "r²SCAN-D4": -35.6, "range": "2.7 kJ/mol, 8% of their mean size", "signs": "agree"}, "entropy_at_298_K_J_mol_K": -144.3, "parting": ["In–Cl 2.32 Å, order 0.94", "H–Si 1.47 Å, order 0.94"], "forming": ["In–Si 3.60 Å, order 0.00", "H–Cl 3.13 Å, order 0.00"], "other_bonds_between_the_two": ["In–Cl 2.68 Å, order 0.30"], "charge_on_the_first_reactants_atoms_e": -0.18}]}], "rates": {"°C": [100, 200, 300, 400], "log10_rate_constant_cm3_per_molecule_and_s": {"ωB97M-V": [-36.3, -31.7, -28.7, -26.5], "PW6B95-D3(BJ)": [-34.5, -30.3, -27.5, -25.5], "PBE0-D3(BJ)": [-32.2, -28.5, -26.0, -24.2], "r²SCAN-D4": [-31.8, -28.2, -25.8, -24.0], "CCSD(T)": [-35.6, -31.2, -28.2, -26.1], "range": [4.5, 3.5, 2.9, 2.5]}, "ωB97M-V_log10_chance_per_collision": [-26.7, -22.2, -19.2, -17.0], "ωB97M-V_limited_at_300_°C_by": "a saddle", "ωB97M-V_tunnelling_factor_at_the_highest_saddle": [3.0, 1.9, 1.5, 1.4]}, "run_times": ["search over shapes, conformers and spins, with the learned potential OrbMol-v2, 4 runs (2 to 7 atoms): 10 to 19 s each on 4 vCPUs (AMD EPYC, Intel Xeon).", "ωB97X-D3(BJ) relaxations and vibrations, and single points in four functionals, in PySCF, 2 runs (4 to 7 atoms): 74 to 671 s each on 8 vCPUs (AMD EPYC, Intel Xeon).", "ωB97X-D3(BJ) relaxations and vibrations, and single points in four functionals, in PySCF, 2 runs (2 to 5 atoms): 8 to 66 s each on 4 vCPUs (AMD EPYC).", "search for a reaction's path, with the learned potential OrbMol-v2, 2 runs (9 atoms): 183 to 319 s each on 16 vCPUs (AMD EPYC).", "ωB97X-D3(BJ) saddle search and vibrations, and single points in four functionals, in PySCF (9 atoms): 1,431 s on 8 vCPUs (AMD EPYC).", "ωB97X-D3(BJ) relaxation of a complex, its vibrations, and single points in four functionals, in PySCF (9 atoms): 629 s on 8 vCPUs (AMD EPYC).", "CCSD(T) in a triple-zeta basis, and MP2 in that and a quadruple-zeta one, in PySCF, 2 runs (7 to 9 atoms): 679 to 1,286 s each on 16 vCPUs (AMD EPYC).", "CCSD(T) in a triple-zeta basis, and MP2 in that and a quadruple-zeta one, in PySCF (4 atoms): 120 s on 8 vCPUs (AMD EPYC).", "CCSD(T) in a triple-zeta basis, and MP2 in that and a quadruple-zeta one, in PySCF, 2 runs (2 to 5 atoms): 4 to 63 s each on 4 vCPUs (AMD EPYC)."]}